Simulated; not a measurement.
{"series": "Adsorption of MoO2Cl2 on monoclinic HfO₂(001)", "what_changes": "how the surface is ended", "about": "These values are gathered from the members' own records, and the series may have further members that aren't given here. A pair of members is compared in the methods that have both. The methods disagree on it if two put it in opposite orders, each by more than any stated margin, and it's otherwise too close to tell if one is within that margin. Signs are counted likewise. A percentage is null where the mean size is within the margin. Agreement between methods doesn't show that they're right.", "quantities": [{"quantity": "adsorption energy, in eV", "methods_and_checks": ["Plane-wave PAW DFT, with one adsorbate in a periodic slab's cell. A learned potential proposed the poses, r²SCAN+rVV10 relaxed the best, and the other functionals took its lowest structure, which they relaxed again on metals and left as it was elsewhere, so another form may be lower in them. Each value is for the lowest structure found in which the adsorbate stays whole, counted from the clean slab and the free adsorbate, and is negative for binding. A member that reacted in every start, or in effect in its lowest structure, is missing. Reactions weren't searched for and no barrier was calculated, so a member with no remark on a lower product may be only metastable too. Members can also differ in their cell, as each one's coverage shows, and unlike surfaces in their slab's thickness and in how fully they're ended."], "members": [{"member": "bare monoclinic HfO₂(001)", "note": "0.9 per nm²; O bonded to the surface's Hf at 2.03 Å, with 1 Mo–Cl bond much stretched, with 1 Hf–O bond of the slab opened; counted from a metastable form of the clean slab; the search also met a lower product of a reaction, at -4.39 eV in r²SCAN+rVV10; its class is unchecked against measurements; its own record has a doubt", "r²SCAN+rVV10": -3.91, "rev-vdW-DF2": -3.29, "RPBE-D3": -2.84, "HSE06-D3": -4.04, "ωB97M-V": -3.91}, {"member": "fluorinated monoclinic HfO₂(001), with 7.6 bridging F per nm²", "note": "0.9 per nm²; Mo bonded to the surface's O at 1.94 Å, with 1 Mo–Cl bond much stretched; counted from a metastable form of the clean slab; its class is unchecked against measurements; its own record has a doubt", "r²SCAN+rVV10": -2.22, "rev-vdW-DF2": -1.77, "RPBE-D3": -1.51, "HSE06-D3": -2.28, "ωB97M-V": -2.25}, {"member": "aminated monoclinic HfO₂(001), with 3.8 bridging NH₂ and 3.8 bridging OH per nm²", "note": "0.9 per nm²; Mo bonded to the surface's O at 1.98 Å, hydrogen-bonded; counted from a metastable form of the clean slab; its class is unchecked against measurements", "r²SCAN+rVV10": -1.93, "rev-vdW-DF2": -1.52, "RPBE-D3": -1.47, "HSE06-D3": -2.14, "ωB97M-V": -2.01}, {"member": "hydroxylated monoclinic HfO₂(001), with 7.6 bridging OH per nm²", "note": "0.9 per nm²; Mo bonded to the surface's O at 1.92 Å, hydrogen-bonded; its class is unchecked against measurements", "r²SCAN+rVV10": -2.1, "rev-vdW-DF2": -1.67, "RPBE-D3": -1.43, "HSE06-D3": -2.22, "ωB97M-V": -2.11}], "agreement": {"margin": 0.05, "all methods": {"on_each_member's_sign": {"agree": 4, "disagree": 0}, "on_each_pair's_order": {"agree": 4, "disagree": 0, "too_close_to_tell": 2}}, "rev-vdW-DF2 against r²SCAN+rVV10": {"on_each_member's_sign": {"agree": 4, "disagree": 0}, "on_each_pair's_order": {"agree": 6, "disagree": 0}, "mean_difference": 0.478, "mean_absolute_difference_as_percent_of_the_mean_size": 18.8, "mean_absolute_difference_in_changes_between_members_as_percent_of_their_mean_size": 10.7}, "RPBE-D3 against r²SCAN+rVV10": {"on_each_member's_sign": {"agree": 4, "disagree": 0}, "on_each_pair's_order": {"agree": 4, "disagree": 0, "too_close_to_tell": 2}, "mean_difference": 0.728, "mean_absolute_difference_as_percent_of_the_mean_size": 28.6, "mean_absolute_difference_in_changes_between_members_as_percent_of_their_mean_size": 30.9}, "HSE06-D3 against r²SCAN+rVV10": {"on_each_member's_sign": {"agree": 4, "disagree": 0}, "on_each_pair's_order": {"agree": 6, "disagree": 0}, "mean_difference": -0.13, "mean_absolute_difference_as_percent_of_the_mean_size": 5.1, "mean_absolute_difference_in_changes_between_members_as_percent_of_their_mean_size": 7.6}, "ωB97M-V against r²SCAN+rVV10": {"on_each_member's_sign": {"agree": 4, "disagree": 0}, "on_each_pair's_order": {"agree": 6, "disagree": 0}, "mean_difference": -0.03, "mean_absolute_difference_as_percent_of_the_mean_size": 1.2, "mean_absolute_difference_in_changes_between_members_as_percent_of_their_mean_size": 4.3}}}]}